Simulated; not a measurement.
{"material": "amorphous Si₅₀Al₂₄Sc₁₇Y₉ oxynitride with 29% N", "family": "silicate, aluminate and oxynitride glasses", "design": {"Al": 24, "Mg": 0, "Sr": 0, "La": 0, "Y": 9, "Sc": 17, "Ta": 0, "Ti": 0, "nitrogen": 29}, "nominal_atomic_percent": {"Si": 19.77, "Al": 9.49, "Sc": 6.72, "Y": 3.56, "O": 42.92, "N": 17.53}, "method": "One small cell of this glass, which a learned potential quenched from the melt. r²SCAN in the DFT code relaxed the atoms without spin, in a cell whose volume the potential had set, and HSE06 was run on the result. A gap lies between a cell's highest filled and lowest empty levels at Γ, so tail and defect states count. The formation energy is from the elements' crystals and O₂ and N₂ molecules, with no correction. The quench is many orders of magnitude faster than any real melt's, and the glass has no hydrogen or pores, so a deposited film may be denser or lighter. This composition may crystallise, unmix or lose nitrogen when it is really melted.", "check_against_measurements": "None of these values has been checked against measurements.", "atoms_in_the_cell": {"Al": 7, "N": 14, "O": 35, "Sc": 6, "Si": 16, "Y": 3}, "shows_crystalline_order": false, "formation_energy_ev_per_atom": -2.606, "r2scan_gap_ev": 3.146, "hse06_gap_ev": 4.278, "relaxation": {"converged": true, "steps": 6, "energy_change_ev": -0.104, "largest_force_left_ev_per_angstrom": 0.052}, "structure_from_the_learned_potential": {"cubic_cell_side_angstrom": 10.016, "positions_angstrom": {"Al": [[5.058, 2.581, 7.048], [4.638, 9.933, 1.5], [7.282, 4.135, 7.119], [4.603, 5.414, 3.292], [8.935, 8.277, 8.911], [1.161, 2.567, 1.732], [7.61, 0.039, 2.534]], "N": [[7.642, 7.815, 4.541], [3.26, 2.794, 6.387], [4.549, 4.261, 1.826], [3.597, 7.806, 5.128], [7.936, 4.397, 1.027], [8.982, 8.811, 2.427], [9.747, 9.622, 9.903], [8.78, 5.809, 3.451], [0.743, 7.442, 4.218], [0.894, 0.71, 2.265], [8.144, 1.638, 8.672], [5.536, 0.897, 7.777], [2.688, 2.367, 2.89], [0.799, 1.57, 7.236]], "O": [[3.761, 5.364, 6.667], [7.636, 3.497, 3.605], [4.297, 9.388, 9.788], [5.869, 3.7, 8.163], [6.551, 6.508, 0.04], [3.4, 9.709, 2.804], [0.095, 3.725, 2.646], [0.24, 2.273, 0.161], [4.961, 1.654, 1.375], [8.125, 5.035, 8.468], [1.047, 4.864, 8.491], [2.172, 3.722, 0.632], [7.905, 1.246, 1.195], [3.023, 0.139, 7.224], [1.238, 4.69, 5.734], [1.995, 0.6, 4.937], [7.373, 8.943, 8.456], [10.011, 7.546, 7.632], [1.516, 8.215, 1.292], [8.884, 3.344, 6.745], [7.26, 0.952, 4.002], [4.449, 7.05, 2.632], [6.424, 2.914, 5.889], [3.375, 1.827, 9.074], [5.169, 2.547, 3.811], [5.296, 7.334, 7.355], [2.724, 7.48, 7.692], [3.519, 6.005, 9.938], [8.189, 0.635, 6.5], [3.22, 4.809, 4.244], [7.844, 5.464, 6.057], [5.971, 5.769, 4.284], [2.142, 5.782, 2.104], [6.027, 9.252, 2.295], [9.153, 6.827, 9.983]], "Sc": [[5.535, 8.081, 4.025], [9.751, 5.331, 7.119], [2.578, 7.707, 3.041], [0.977, 5.301, 3.763], [5.014, 7.32, 9.278], [1.668, 2.969, 8.803]], "Si": [[8.564, 4.335, 2.559], [7.504, 6.138, 4.649], [0.312, 9.313, 1.493], [7.943, 5.698, 9.962], [2.244, 1.404, 6.4], [9.069, 1.15, 0.01], [7.173, 0.399, 7.812], [9.119, 7.632, 3.62], [2.228, 0.814, 3.273], [2.869, 4.362, 5.775], [6.698, 2.404, 4.33], [9.157, 1.813, 7.175], [4.052, 0.48, 8.52], [3.153, 4.93, 1.096], [4.263, 2.701, 2.476], [3.912, 7.012, 6.599]], "Y": [[6.468, 2.918, 0.135], [1.477, 6.822, 9.444], [1.504, 8.513, 6.143]]}}, "structure_relaxed_by_dft": {"cubic_cell_side_angstrom": 10.016, "positions_angstrom": {"Al": [[5.067, 2.58, 7.036], [4.633, 9.949, 1.498], [7.279, 4.137, 7.116], [4.611, 5.417, 3.292], [8.924, 8.274, 8.913], [1.144, 2.56, 1.736], [7.611, 0.016, 2.542]], "N": [[7.624, 7.824, 4.54], [3.28, 2.777, 6.357], [4.539, 4.275, 1.832], [3.615, 7.796, 5.159], [7.926, 4.414, 1.032], [8.982, 8.795, 2.409], [9.755, 9.617, 9.895], [8.773, 5.814, 3.462], [0.732, 7.436, 4.217], [0.891, 0.703, 2.25], [8.157, 1.64, 8.667], [5.55, 0.893, 7.755], [2.67, 2.379, 2.898], [0.816, 1.611, 7.235]], "O": [[3.761, 5.348, 6.693], [7.625, 3.489, 3.582], [4.307, 9.404, 9.775], [5.878, 3.684, 8.163], [6.57, 6.513, 0.03], [3.388, 9.709, 2.796], [0.087, 3.73, 2.641], [0.233, 2.281, 0.16], [4.948, 1.671, 1.385], [8.142, 5.029, 8.471], [1.06, 4.869, 8.47], [2.174, 3.721, 0.644], [7.911, 1.23, 1.202], [3.034, 0.136, 7.217], [1.255, 4.683, 5.729], [1.989, 0.582, 4.934], [7.378, 8.946, 8.445], [10.005, 7.507, 7.644], [1.513, 8.194, 1.313], [8.88, 3.342, 6.731], [7.221, 0.952, 3.982], [4.441, 7.054, 2.622], [6.429, 2.916, 5.874], [3.396, 1.846, 9.059], [5.155, 2.569, 3.811], [5.287, 7.3, 7.411], [2.703, 7.473, 7.696], [3.498, 6.007, 9.94], [8.223, 0.627, 6.502], [3.225, 4.831, 4.255], [7.816, 5.477, 6.07], [5.955, 5.802, 4.295], [2.136, 5.778, 2.122], [6.019, 9.247, 2.285], [9.156, 6.835, 10.001]], "Sc": [[5.531, 8.083, 4.016], [9.77, 5.339, 7.11], [2.581, 7.694, 3.036], [0.983, 5.283, 3.77], [5.035, 7.317, 9.318], [1.679, 2.975, 8.823]], "Si": [[8.562, 4.344, 2.567], [7.496, 6.147, 4.655], [0.315, 9.301, 1.483], [7.963, 5.704, 9.955], [2.251, 1.395, 6.391], [9.067, 1.142, 0.005], [7.188, 0.396, 7.803], [9.104, 7.642, 3.618], [2.219, 0.815, 3.266], [2.881, 4.357, 5.778], [6.685, 2.409, 4.314], [9.168, 1.822, 7.181], [4.066, 0.49, 8.507], [3.144, 4.94, 1.101], [4.245, 2.717, 2.485], [3.91, 7.001, 6.631]], "Y": [[6.488, 2.912, 0.151], [1.454, 6.84, 9.427], [1.514, 8.489, 6.117]]}}, "run_times": ["a learned potential's quench at 7 K/ps in LAMMPS, 4 melts to a run, 4 runs (402 atoms): 4,419 to 4,639 s each on 4 vCPUs (AMD EPYC).", "a learned potential's quench of 6 small cells in LAMMPS (81 atoms): 243 s on 4 vCPUs (AMD EPYC).", "r²SCAN relaxation, 6 runs (81 to 83 atoms): 30 to 93 s each on 16 vCPUs (Intel Xeon).", "r²SCAN single point, 6 runs (81 to 83 atoms): 9 to 15 s each on 16 vCPUs (Intel Xeon).", "HSE06 single point, 6 runs (81 to 83 atoms): 21 to 41 s each on 16 vCPUs (Intel Xeon)."]}